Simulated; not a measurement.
{"formula": "Mn11Si5", "space_group": "Pm-3m", "property": "magnetic ground state among collinear orders", "method": {"name": "r²SCAN", "program": "dft", "known_error": "On metals of V to Ni other than oxides and halides in our tests, it told rightly whether a magnet has a net moment or is an antiferromagnet in 82 of 96, made strong magnets' net moments 14% too large on average, and gave moments to 13 of 22 that have no magnetic order. Its competing phases and elements may have used one too. Put on one zero, their energies agreed within 0.13 meV per atom in nine of ten, but about one magnetic run in fifty ended in another state."}, "notes": ["The moments are spins alone, and a site's is that within a sphere whose radius is about 0.4 of its atom's shortest bond.", "A label such as Mn1 counts that element's sites, in the structure's order.", "The polarisation is averaged over about 0.1 eV.", "r²SCAN can give a metal moments that are too large, or that the real one lacks, and can choose the wrong order.", "r²SCAN's large moments on Mn made several metals' volumes over 5% too large in our tests."], "caution": "Some of these results are doubtful; see the notes after them.", "values": {"magnetic_order": "ferrimagnetic", "kind_of_order_is_decided_in_this_method": true, "net_moment_μB_per_formula_unit": 1.0, "magnetisation_T": 0.066, "site_moments_μB": {"Mn1": 3.02, "Mn2": -1.05, "Si1": 0.09, "Si2": 0.06, "Si3": 0.07}, "spin_polarisation_at_fermi_level_percent": 100, "whole_band_gap_of_the_insulating_spin_eV": 0.91, "list_of_orders": [{"order": "parallel spins on Mn1 with Mn2 opposed", "energy_meV_per_magnetic_atom": -87}, {"order": "the ground state's order (spins opposed in all of the Mn1–Mn2 pairs at 2.42 Å and none of the Mn2–Mn2 pairs at 2.76 Å)", "energy_meV_per_magnetic_atom": -87}, {"order": "spins opposed in 2/3 of the Mn1–Mn2 pairs at 2.42 Å and none of the Mn2–Mn2 pairs at 2.76 Å", "energy_meV_per_magnetic_atom": -67}, {"order": "parallel spins (0.7 to 1.7 μB on Mn)", "energy_meV_per_magnetic_atom": 0}]}, "structure": {"cell": {"a": 5.622}, "sites": [["Mn", "3c", 0, 0.5, 0.5], ["Mn", "8g", 0.2461, 0.2461, 0.2461], ["Si", "1a", 0, 0, 0], ["Si", "1b", 0.5, 0.5, 0.5], ["Si", "3d", 0.5, 0, 0]], "relaxed_in": "r²SCAN", "starting_structure": "a guess, made by putting other elements into another crystal's structure, and relaxing or resizing it with learned potentials"}, "ground_state": {"method": "r²SCAN", "program": "dft", "energy_above_hull_meV_per_atom": 129}, "notes_on_the_results": {"notes": ["By their coarse meshes of k-points, the list's energies can be several meV off.", "Spins are opposed in all of the Mn1–Mn2 pairs at 2.45 Å and in none of the Mn2–Mn2 pairs at 2.77 Å.", "This is the lowest state found from 53 collinear starts. The list's distances and energies, per Mn, are from rougher runs with fewer k-points, on the structure relaxed from parallel spins. With the two compared states relaxed and with the full k-points, the best other state whose large spins aren't parallel lies 25 meV per Mn higher. The list leaves out further states, from −43 up.", "It is a half-metal, with its gap in the minority spin."]}}